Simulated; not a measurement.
{"subject": "Segregation of Ru to the Σ7 (321)[-111] symmetric tilt boundary of Ir (fcc)", "series": ["Guests at the Σ7 (321)[-111] symmetric tilt boundary of Ir (fcc), in which the guest changes", "Ru at the grain boundaries of Ir (fcc), in which the boundary changes", "Ru at the Σ7 (321)[-111] symmetric tilt boundary of fcc metals, in which the host changes"], "method": "Plane-wave PAW r²SCAN, at a cutoff of 570 eV, with no spin–orbit coupling, zero-point energy or entropy. The periodic cell has 144 sites and one guest for every 0.83 nm² of the boundary, 8.6 Å from its images. Its size is fixed, and its second boundary, whose atoms are held, is 12.6 Å away. The learned potential PET-MAD proposed forms at the boundary from 22 starts. r²SCAN relaxed 6 of those forms, mostly the likeliest to be lowest. The perfect crystal, in a cell of 108 sites, was searched likewise. The starts had the guest both on sites and in holes, and an atom that it replaces goes to the perfect crystal. A guest beside a vacancy wasn't tried, and a large one may lie lower there. Relaxations ran to 0.015 eV/Å, looser than the program's default, on 5 k-points with a Gaussian smearing of 0.25 eV. Each energy is a single point on 29 k-points, at a smearing of 0.15 eV, with a search for lower electronic states, extrapolated to no smearing. In those the program solves a few k-points and interpolates to the rest, which isn't its default, and the search's trials take a coarser mesh. The other cells' meshes are about as dense. The other methods are such single points on r²SCAN's lowest structures, scaled to their own volume of Ir: PBEsol (360 eV, lengths × 0.9959) and RPBE (360 eV, lengths × 1.011). Neighbours are an element's atoms up to 1.25 times as far as its nearest. A segregation energy is a form's energy less that of the guest's lowest form in the perfect crystal, so a negative one means that the boundary binds it. Whether the guest would dissolve or precipitate isn't tested.", "known_errors": "In our tests on 14 cases in metals, twice the area moved the lowest segregation energy by 0.04 eV on average (6% of the mean size, and at most 0.20 eV), and the change in the work of separation by 0.05 eV on average (5% of the mean size, and at most 0.39 eV). Harder searches on other potentials found a form over 0.05 eV lower, in the bulk or at the boundary, in none of 40 random cases, and on the faces in 1 of 40.", "lab_check": "This sort missed its lab check, of segregation energies in metals. Differences between guests' enthalpies in one metal were off by 0.43 eV, or 139% of their measured size. The median of three of our higher-energy boundaries stood for a polycrystal. Ours is the lowest site's energy at 0 K, while a measurement is made hot, and averages over many sites.", "clean_boundary": {"method": "r²SCAN", "crystal": "fcc", "sigma": 7, "disorientation_deg": 38.21, "energy_J_m2": 1.521, "excess_volume_A": 0.28, "work_of_separation_J_m2": 4.77, "roomiest_hole_radius_A": 2.17, "roomiest_hole_radius_in_the_bulk_A": 1.92, "repeat_in_coincidence_cells": 1, "found_by": "A search of 1,725 trials on interatomic potentials, ranked by the learned PET-MAD, varied the grains' slide, the boundary's number of atoms and its repeat, at the crystal's composition. r²SCAN relaxed the lowest candidates, and this is the lowest of those that ended soundly, or the simplest that ties with it."}, "in_the_perfect_crystal": [{"form": "in place of Ir", "r²SCAN": {"site_without_the_guest": {"neighbours": "12 Ir at a mean 2.72 Å", "Voronoi_volume_A3": 14.2}, "guest_to_neighbours_A": {"Ir": [2.71, 2.71, 2.71, 2.71, 2.71, 2.71, 2.71, 2.71, 2.71, 2.71, 2.71, 2.71]}, "guest_Voronoi_volume_A3": 14.0, "largest_move_of_the_host_A": 0.01, "guest_Bader_charge_e": 0.38}}], "at_the_boundary": [{"form": "in place of Ir, 3.0 Å from the plane (the tightest site)", "such_places_per_nm2": 7.23, "r²SCAN": {"site_without_the_guest": {"neighbours": "12 Ir at a mean 2.70 Å", "Voronoi_volume_A3": 14.0}, "guest_to_neighbours_A": {"Ir": [2.59, 2.62, 2.69, 2.69, 2.7, 2.7, 2.71, 2.72, 2.72, 2.73, 2.73, 2.74]}, "guest_Voronoi_volume_A3": 13.8, "largest_move_of_the_host_A": 0.02, "guest_Bader_charge_e": 0.38, "segregation_energy_eV": -0.03}}, {"form": "in place of Ir, 3.5 Å from the plane", "such_places_per_nm2": 7.23, "r²SCAN": {"site_without_the_guest": {"neighbours": "12 Ir at a mean 2.73 Å", "Voronoi_volume_A3": 14.4}, "guest_to_neighbours_A": {"Ir": [2.69, 2.7, 2.7, 2.7, 2.7, 2.71, 2.71, 2.71, 2.72, 2.73, 2.76, 2.78]}, "guest_Voronoi_volume_A3": 14.2, "largest_move_of_the_host_A": 0.03, "guest_Bader_charge_e": 0.37, "segregation_energy_eV": 0.03}}, {"form": "in place of Ir, 2.0 Å from the plane", "such_places_per_nm2": 7.23, "r²SCAN": {"site_without_the_guest": {"neighbours": "12 Ir at a mean 2.78 Å", "Voronoi_volume_A3": 15.1}, "guest_to_neighbours_A": {"Ir": [2.65, 2.66, 2.67, 2.67, 2.68, 2.68, 2.72, 2.72, 2.74, 2.79, 2.93, 3.27]}, "guest_Voronoi_volume_A3": 14.9, "largest_move_of_the_host_A": 0.02, "guest_Bader_charge_e": 0.39, "segregation_energy_eV": 0.04}}, {"form": "in place of Ir, 0.9 Å from the plane (the roomiest site)", "such_places_per_nm2": 7.23, "r²SCAN": {"site_without_the_guest": {"neighbours": "10 Ir at a mean 2.72 Å", "Voronoi_volume_A3": 15.6}, "guest_to_neighbours_A": {"Ir": [2.51, 2.51, 2.63, 2.63, 2.64, 2.73, 2.75, 2.83, 2.96, 2.99]}, "guest_Voronoi_volume_A3": 15.5, "largest_move_of_the_host_A": 0.03, "guest_Bader_charge_e": 0.39, "segregation_energy_eV": 0.1}}, {"form": "in place of Ir, 2.5 Å from the plane", "such_places_per_nm2": 7.23, "r²SCAN": {"site_without_the_guest": {"neighbours": "11 Ir at a mean 2.70 Å", "Voronoi_volume_A3": 14.7}, "guest_to_neighbours_A": {"Ir": [2.62, 2.63, 2.68, 2.68, 2.69, 2.7, 2.7, 2.7, 2.7, 2.72, 2.73]}, "guest_Voronoi_volume_A3": 14.5, "largest_move_of_the_host_A": 0.03, "guest_Bader_charge_e": 0.37, "segregation_energy_eV": 0.11}}, {"form": "in place of Ir, 0.5 Å from the plane", "such_places_per_nm2": 7.23, "r²SCAN": {"site_without_the_guest": {"neighbours": "9 Ir at a mean 2.62 Å", "Voronoi_volume_A3": 14.7}, "guest_to_neighbours_A": {"Ir": [2.51, 2.51, 2.57, 2.59, 2.61, 2.62, 2.65, 2.67, 2.73]}, "guest_Voronoi_volume_A3": 14.4, "largest_move_of_the_host_A": 0.05, "guest_Bader_charge_e": 0.35, "segregation_energy_eV": 0.15}}], "lowest_form": {"segregation_energy_eV": {"r²SCAN": -0.03, "PBEsol": -0.03, "RPBE": -0.03}, "agreement": "In r²SCAN, PBEsol and RPBE the value is within 0.05 eV of zero."}, "cohesion": {"method": "The cell is parted at the weakest cut that was found for the clean boundary (others may be as weak) by 13 Å of vacuum, with a dipole correction, and relaxed. The change in the work of separation is the guest's energy on the faces less that in its lowest form at the boundary (Rice and Wang's measure), so a positive one strengthens it and a negative one embrittles it. This is ideal brittle parting, with no plasticity, and it matters only as far as the guest gathers there. r²SCAN relaxed 3 of the potential's forms on the faces. Some places that would also draw an added Ir atom out of the perfect crystal aren't counted for an added guest.", "lab_check": "This sort passed its lab check, of the sign of a guest's effect on cohesion in metals. Most of those measurements are loose, and the size of the change is unchecked.", "with_the_guest_in_its_lowest_form_on_or_just_under_either_face": {"form": "in place of Ir, 2.4 Å beneath the outermost plane of a face", "r²SCAN": {"site_without_the_guest": {"neighbours": "12 Ir at a mean 2.70 Å", "Voronoi_volume_A3": 14.0}, "guest_to_neighbours_A": {"Ir": [2.54, 2.62, 2.68, 2.68, 2.7, 2.7, 2.71, 2.72, 2.72, 2.73, 2.74, 2.77]}, "guest_Voronoi_volume_A3": 13.8, "largest_move_of_the_host_A": 0.02, "guest_Bader_charge_e": 0.43, "change_in_work_function_eV": -0.01, "segregation_energy_eV": -0.08}, "change_in_work_of_separation_eV_per_guest": {"r²SCAN": -0.05, "PBEsol": -0.04, "RPBE": -0.04}, "at_this_coverage": {"r²SCAN": {"J_m2": -0.01, "percent_of_the_clean_work": -0.2}}, "agreement": "In r²SCAN, PBEsol and RPBE the value is within 0.05 eV of zero."}, "with_the_guest_left_where_that_cut_finds_it": "the same form"}, "structure": {"about": "The lowest form at the boundary, relaxed in r²SCAN, in Å, from the guest outwards. The boundary is normal to z.", "cell": [[8.88, -4.153, 0.0], [2.22, 8.306, 0.0], [0.0, 0.0, 25.233]], "atoms": "Ru 0.00 0.00 0.00; Ir 0.05 -0.91 2.42; Ir -0.13 1.59 2.07; Ir -2.19 -1.20 1.00; Ir 2.20 1.16 -1.03; Ir 0.00 2.65 -0.51; Ir -2.22 1.46 0.49; Ir 2.21 -1.48 -0.51; Ir -2.22 -0.31 -1.54; Ir -0.01 -2.68 0.48; Ir -0.01 0.88 -2.58; Ir 2.23 0.35 1.54; Ir -0.02 -1.78 -2.07; Ir 2.24 2.95 1.00; Ir 2.22 -0.60 -3.07; Ir -2.23 2.36 -2.08; Ir -2.23 -2.98 -1.04; Ir 2.09 -2.55 2.07; Ir -1.10 0.34 4.36; Ir -2.17 3.23 2.42; Ir 4.43 1.47 0.48; Ir 0.00 3.55 -3.07; Ir -0.01 -0.91 -4.61; Ir -2.23 0.57 -4.10; Ir 4.43 -0.31 -1.54; Ir -2.22 4.15 -0.01; Ir -4.43 0.35 1.55; Ir 2.20 2.05 -3.62; Ir -4.44 -1.49 -0.51; Ir 2.22 -4.16 -0.02; Ir -4.45 1.17 -1.04; Ir 2.20 -3.27 -2.59; Ir 4.45 -1.20 1.00; Ir -0.01 -4.46 -1.54; Ir -2.24 -2.10 -3.62; Ir 0.01 4.51 1.55; Ir -1.23 -2.55 3.84; Ir -3.28 -0.92 3.49; Ir 1.16 3.24 3.49; Ir 3.38 -0.91 3.49; Ir 1.13 -1.20 4.92; Ir 3.21 1.60 3.85; Ir -3.46 1.60 3.85; Ir 4.43 2.37 -2.08; Ir -4.44 -0.60 -3.08; Ir -0.01 1.76 -5.15; Ir -0.01 -3.59 -4.11; Ir 1.10 1.47 5.43; Ir -1.09 2.95 4.91; Ir 1.12 -3.81 4.36; Ir 2.27 -5.07 2.42; Ir -2.22 3.24 -4.61; Ir 4.43 0.57 -4.10; Ir 2.21 0.28 -5.66; Ir 4.42 -2.10 -3.62; Ir -2.23 5.04 -2.59; Ir 2.21 -2.39 -5.15; Ir -2.36 5.74 2.08; Ir -2.24 -1.21 -6.18; Ir -1.11 -1.49 6.43; Ir 3.33 -0.01 5.93; Ir -3.33 -0.01 5.93; Ir 3.31 -2.69 5.43; Ir -3.34 -2.69 5.43; Ir -3.32 4.50 4.36; Ir -1.12 1.17 6.95; Ir -0.01 -0.01 -7.18; Ir -0.01 4.44 -5.66; Ir 2.20 2.94 -6.18; Ir -2.24 1.46 -6.68; Ir 2.21 -5.06 -4.61; Ir -4.45 0.28 -5.66; Ir -0.02 -2.69 -6.68; Ir -4.45 -2.39 -5.15; Ir 1.11 4.14 5.93; Ir 1.10 -0.31 7.46; Ir 1.10 -2.98 6.96; Ir 4.42 -1.21 -6.18; Ir 3.33 2.66 6.43; Ir -3.33 2.66 6.43; Ir 3.35 -5.36 4.91; Ir 2.18 -1.50 -7.70; Ir -0.04 2.65 -7.70; Ir 4.42 1.46 -6.68; Ir 1.09 2.36 8.00; Ir -1.12 3.84 7.46; Ir -2.23 4.14 -7.18; Ir 2.21 -4.17 -7.18; Ir 2.19 1.10 -8.25; Ir 3.31 -1.79 8.00; Ir -3.35 -1.79 8.00; Ir -2.12 -0.15 -8.77; Ir -4.48 -1.50 -7.70; Ir -1.11 -0.60 8.99; Ir -2.25 -3.05 -8.25; Ir 3.31 0.88 8.51; Ir -1.13 -3.27 8.51; Ir -3.35 0.88 8.51; Ir -0.07 -1.79 -9.12; Ir 3.32 -4.47 7.46; Ir -3.34 5.32 6.96; Ir -4.47 1.10 -8.25; Ir -2.29 2.36 -9.12; Ir 0.10 -4.30 -8.77; Ir -1.13 2.05 9.54; Ir 1.09 -2.10 9.54; Ir 4.54 -0.15 -8.77; Ir 1.10 0.57 10.02; Ir -3.33 3.55 8.99; Ir 1.11 -4.76 8.99; Ir 4.37 2.36 -9.12; Ir 1.04 2.36 -10.19; Ir 1.21 -0.15 -10.54; Ir 3.26 -1.79 -10.19; Ir -3.40 -1.79 -10.19; Ir 1.10 3.24 10.53; Ir 3.32 -0.91 10.53; Ir -3.34 -0.91 10.53; Ir -1.12 4.72 10.02; Ir 3.32 -3.59 10.02; Ir -1.14 1.10 -11.06; Ir 5.53 2.05 9.54; Ir -1.01 4.00 -10.54; Ir -1.12 -2.39 11.07; Ir 1.08 -3.05 -11.06; Ir -1.12 0.28 11.58; Ir 3.32 1.76 11.07; Ir -3.34 1.76 11.07; Ir -1.15 -1.50 -11.62; Ir 3.43 -4.30 -10.54; Ir 1.09 -1.21 12.10; Ir 1.10 -3.87 11.58; Ir 3.29 2.65 -11.62; Ir -3.37 2.65 -11.62; Ir -1.13 2.94 12.10; Ir 3.32 -0.02 -12.13; Ir -3.34 -0.02 -12.13; Ir -3.36 5.25 -11.06; Ir 1.09 1.46 12.60; Ir -3.34 4.43 11.58; Ir 1.10 4.14 -12.13; Ir 3.31 -2.69 12.60; Ir -3.35 -2.69 12.60; Ir 3.31 -5.36 12.10"}, "run_times": ["relaxations with the learned potential PET-MAD, which propose the guest's sites, 3 runs (108 to 144 atoms): 142 to 188 s each on 16 vCPUs (AMD EPYC, Intel Xeon).", "r²SCAN relaxation, 4 runs (108 to 109 atoms): 135 to 591 s each on 8 vCPUs (AMD EPYC).", "r²SCAN single point, with a search for lower electronic states, in the DFT code, 8 runs (108 to 144 atoms): 302 to 3,549 s each on 16 vCPUs (AMD EPYC, Intel Xeon).", "r²SCAN single point, with a search for lower electronic states, in the DFT code, 2 runs (108 to 144 atoms): 52 to 102 s each on one H200.", "PBEsol stresses of the perfect crystal, for its lattice, in the DFT code (1 atoms): 5 s on 16 vCPUs (AMD EPYC).", "PBEsol single point, with a search for lower electronic states, in the DFT code, 2 runs (108 atoms): 196 to 259 s each on 8 vCPUs (AMD EPYC).", "RPBE stresses of the perfect crystal, for its lattice, in the DFT code (1 atoms): 5 s on 16 vCPUs (AMD EPYC).", "RPBE single point, with a search for lower electronic states, in the DFT code, 2 runs (108 atoms): 175 to 401 s each on 8 vCPUs (AMD EPYC).", "r²SCAN relaxation, 12 runs (144 atoms): 339 to 1,073 s each on 16 vCPUs (AMD EPYC, Intel Xeon, Intel Xeon 6975P-C).", "PBEsol single point, with a search for lower electronic states, in the DFT code, 2 runs (144 atoms): 623 to 820 s each on 16 vCPUs (Intel Xeon, Intel Xeon 6975P-C).", "RPBE single point, with a search for lower electronic states, in the DFT code, 2 runs (144 atoms): 629 to 1,215 s each on 16 vCPUs (Intel Xeon, Intel Xeon 6975P-C).", "r²SCAN relaxation (144 atoms): 23 s on one H200.", "r²SCAN single point, with a search for lower electronic states, in the DFT code, 2 runs (144 atoms): 118 to 119 s each on one H100.", "PBEsol single point, with a search for lower electronic states, in the DFT code, 2 runs (144 atoms): 33 to 36 s each on one H100.", "RPBE single point, with a search for lower electronic states, in the DFT code, 2 runs (144 atoms): 38 to 46 s each on one H100."]}